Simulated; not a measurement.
{"formula": "BaV2F12", "space_group": "C2", "property": "orbital make-up of the electronic states", "method": {"name": "r²SCAN+rVV10, with Löwdin's projections of the states", "program": "our DFT code", "known_error": "In our tests on 61 crystals, our DFT code and VASP agreed within 0.05 eV on a centre and 1 point on a share nine times in ten, but another choice of orbitals often changes a share by 10 to 60% of itself, and typically moves a centre by 0.1 eV, or by 0.3 for an early metal's d and 0.7 for a metal's p."}, "notes": ["Our DFT code projects the states on free atoms' orbitals, made orthogonal by Löwdin's method, and our own script averages over energy, so counts and shares are approximate.", "A shell's centre is the mean energy of the middle 80% of its filled states, over all its element's atoms, and its marks are the means around their 10% and 90% points. Its count includes its share of the bonds, so a formally empty shell has one too.", "What a shell has below the lowest energy that is counted, as in the 2s bands of N, O and F, is left out, so its count can be short.", "Energies are from the valence-band top, and states are counted down to −12 eV, or −17 for Ba 5p. A shell may have gaps between its marks, so its centre is a mean and needn't be a level. Weight in a distant band can pull a mark far out, and the centre too.", "The shares of the highest filled and the lowest empty state are means over any states that are degenerate with them. Those within 0.3 eV can differ, since a flatter band nearby can outweigh that state.", "The rest of the states lies in shells that aren't named, such as most elements' outer s, or in no orbital, as between the atoms. Most metals' empty p shells aren't projected on, so their neighbours' counts and shares take in part of that weight.", "The empty d shell of Ba is projected on for the shares, and not for the counts.", "The d shell of Ba is wide enough to take in part of the neighbours' states, so its weight in the filled states can be too high.", "These states are calculated without spin–orbit coupling, which would split Ba 5p.", "The remaining notes are on the crystal's structure and ground state.", "The gap of a halide in r²SCAN+rVV10 is typically 25 to 35% too narrow, by our tests."], "values": {"filled_shells": {"Ba 5p": {"electrons_per_atom": 6.0, "centre_eV": -8.12, "lower_mark_eV": -8.2, "upper_mark_eV": -6.7}, "V 3d": {"electrons_per_atom": 2.6, "centre_eV": -3.43, "lower_mark_eV": -3.9, "upper_mark_eV": -2.7}, "F 2p": {"electrons_per_atom": 5.5, "centre_eV": -1.69, "lower_mark_eV": -3.6, "upper_mark_eV": -0.3}}, "shares_within_0.3_eV_of_the_valence_band_top_percent": {"F 2p": 99, "the rest": 1}, "shares_within_0.3_eV_of_the_conduction_band_bottom_percent": {"V 3d": 73, "F 2p": 25, "the rest": 2}, "shares_of_the_highest_filled_state_percent": {"F 2p": 99}, "shares_of_the_lowest_empty_state_percent": {"V 3d": 75, "F 2p": 22, "Ba 5d": 1, "the rest": 2}}, "structure": {"cell": {"a": 4.798, "b": 9.317, "c": 9.569, "beta": 100.89}, "sites": [["Ba", "2a", 0, 0, 0], ["V", "4c", 0.0091, 0.3045, 0.7324], ["F", "4c", 0.0845, 0.4492, 0.1508], ["F", "4c", 0.1315, 0.1642, 0.6443], ["F", "4c", 0.1946, 0.9138, 0.281], ["F", "4c", 0.2116, 0.3752, 0.4126], ["F", "4c", 0.2343, 0.2402, 0.9044], ["F", "4c", 0.2412, 0.6986, 0.787]], "relaxed_in": "r²SCAN+rVV10", "starting_structure": "a guess, made by putting other elements into another crystal's structure, and relaxing or resizing it with learned potentials"}, "ground_state": {"method": "r²SCAN+rVV10", "program": "our DFT code", "energy_above_hull_meV_per_atom": 0, "magnetic_order": "none"}, "notes_on_the_results": {"notes": ["The highest energy at which Ba 5p holds most of the states is −7.93 eV, and the next band begins 3.85 eV above that.", "The remaining notes are on the crystal's structure and ground state.", "The crystal's relaxation began in space group P1 with 15 atoms in the primitive cell, and ended within 0.03 Å of the higher symmetry of space group C2."]}, "run_times": {"this_property": ["Our DFT code, r²SCAN+rVV10 single point with density of states, 2 runs (15 atoms, 108 k-points, 936-point k-mesh for the density of states): 75 to 80 s each on 16 vCPUs (AMD EPYC).", "Of these, the runs added for the analysis of the shells (methods run: r²SCAN+rVV10) used 20 vCPU-minutes.", "Of these, the runs added for the analysis of the band edges (methods run: r²SCAN+rVV10) used 21 vCPU-minutes.", "A calculation may also rest on runs that weren't added for it."]}}